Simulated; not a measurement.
{"material": "amorphous Si₈₅Al₁₅ oxynitride with 30% N", "family": "silicate, aluminate and oxynitride glasses", "design": {"Al": 15, "Mg": 0, "Sr": 0, "La": 0, "Y": 0, "Sc": 0, "Ta": 0, "Ti": 0, "nitrogen": 30}, "nominal_atomic_percent": {"Si": 31.79, "Al": 5.61, "O": 43.82, "N": 18.78}, "method": "One small cell of this glass, which a learned potential quenched from the melt. r²SCAN in the DFT code relaxed the atoms without spin, in a cell whose volume the potential had set, and HSE06 was run on the result. A gap lies between a cell's highest filled and lowest empty levels at Γ, so tail and defect states count. The formation energy is from the elements' crystals and O₂ and N₂ molecules, with no correction. The quench is many orders of magnitude faster than any real melt's, and the glass has no hydrogen or pores, so a deposited film may be denser or lighter. This composition may crystallise, unmix or lose nitrogen when it is really melted.", "check_against_measurements": "None of these values has been checked against measurements.", "atoms_in_the_cell": {"Al": 5, "N": 15, "O": 35, "Si": 25}, "shows_crystalline_order": false, "formation_energy_ev_per_atom": -2.28, "r2scan_gap_ev": 3.618, "hse06_gap_ev": 4.569, "relaxation": {"converged": true, "steps": 6, "energy_change_ev": -0.12, "largest_force_left_ev_per_angstrom": 0.032}, "structure_from_the_learned_potential": {"cubic_cell_side_angstrom": 10.087, "positions_angstrom": {"Al": [[7.237, 4.661, 1.218], [6.885, 7.916, 8.38], [2.942, 2.188, 9.224], [8.16, 10.0, 4.397], [9.059, 0.591, 1.436]], "N": [[9.741, 5.991, 6.109], [9.763, 3.183, 5.04], [5.083, 9.74, 1.288], [6.1, 9.627, 8.549], [9.912, 5.862, 3.697], [6.965, 8.009, 0.157], [9.322, 8.569, 4.684], [1.513, 2.088, 2.976], [8.46, 6.089, 1.392], [4.703, 7.503, 5.426], [4.253, 4.724, 6.638], [4.813, 2.027, 7.333], [9.004, 1.026, 3.221], [3.778, 10.0, 6.615], [4.725, 4.194, 3.932]], "O": [[2.581, 0.518, 1.21], [8.983, 5.197, 8.554], [0.263, 4.131, 1.71], [8.046, 0.974, 5.76], [0.849, 0.689, 5.123], [5.317, 6.771, 2.935], [1.92, 8.371, 5.437], [7.066, 4.02, 2.794], [2.901, 5.712, 9.59], [7.342, 6.909, 4.675], [3.304, 7.322, 7.382], [6.485, 4.195, 8.036], [2.171, 2.021, 7.692], [5.837, 6.692, 7.81], [7.478, 0.651, 0.703], [2.381, 3.163, 0.535], [6.946, 3.233, 5.293], [8.55, 2.846, 7.497], [3.194, 5.149, 1.977], [8.488, 7.685, 7.774], [7.786, 3.557, 0.029], [1.422, 9.338, 3.106], [3.795, 0.564, 9.247], [3.199, 2.486, 5.26], [0.802, 6.999, 8.622], [3.751, 0.268, 3.529], [5.884, 1.684, 3.3], [2.812, 8.252, 0.055], [6.3, 9.211, 3.79], [4.18, 3.571, 9.25], [2.02, 4.75, 4.973], [0.156, 1.657, 0.662], [9.328, 8.867, 1.29], [5.311, 4.845, 1.085], [1.004, 6.597, 1.152]], "Si": [[0.37, 4.823, 4.998], [9.572, 6.486, 7.753], [4.689, 5.289, 2.624], [3.577, 9.602, 0.462], [2.305, 0.576, 2.808], [8.329, 2.562, 5.908], [5.915, 7.558, 4.247], [0.802, 9.199, 4.618], [6.453, 9.643, 0.179], [5.262, 0.235, 2.922], [9.016, 6.904, 4.782], [8.344, 7.673, 0.947], [3.365, 8.41, 6.144], [6.189, 3.219, 3.851], [3.252, 1.572, 6.559], [0.173, 1.82, 4.066], [4.878, 0.405, 7.88], [1.006, 2.746, 1.46], [7.99, 3.916, 8.58], [4.597, 6.43, 6.851], [10.014, 5.686, 2.004], [1.844, 6.921, 9.877], [5.019, 3.657, 7.763], [3.576, 4.588, 0.446], [3.505, 4.095, 5.174]]}}, "structure_relaxed_by_dft": {"cubic_cell_side_angstrom": 10.087, "positions_angstrom": {"Al": [[7.264, 4.619, 1.223], [6.894, 7.914, 8.376], [2.918, 2.213, 9.185], [8.194, 10.015, 4.409], [9.054, 0.585, 1.448]], "N": [[9.731, 5.988, 6.113], [9.761, 3.185, 5.041], [5.076, 9.753, 1.264], [6.071, 9.62, 8.547], [9.92, 5.864, 3.698], [6.971, 8.012, 0.146], [9.331, 8.571, 4.705], [1.519, 2.065, 2.986], [8.48, 6.071, 1.377], [4.716, 7.519, 5.423], [4.253, 4.74, 6.623], [4.789, 2.038, 7.333], [9.025, 1.028, 3.226], [3.757, 10.016, 6.618], [4.735, 4.192, 3.924]], "O": [[2.541, 0.483, 1.22], [8.931, 5.237, 8.57], [0.272, 4.13, 1.727], [8.065, 0.972, 5.783], [0.868, 0.691, 5.153], [5.32, 6.754, 2.923], [1.919, 8.354, 5.462], [7.111, 3.977, 2.799], [2.894, 5.708, 9.597], [7.343, 6.892, 4.647], [3.331, 7.339, 7.377], [6.474, 4.193, 8.052], [2.132, 2.061, 7.663], [5.858, 6.679, 7.785], [7.475, 0.645, 0.705], [2.385, 3.151, 0.536], [6.945, 3.231, 5.301], [8.556, 2.879, 7.487], [3.186, 5.14, 1.982], [8.496, 7.714, 7.751], [7.801, 3.526, 0.019], [1.432, 9.324, 3.144], [3.759, 0.588, 9.241], [3.198, 2.498, 5.248], [0.788, 6.988, 8.628], [3.77, 0.249, 3.516], [5.909, 1.667, 3.313], [2.806, 8.258, 0.015], [6.3, 9.196, 3.76], [4.172, 3.584, 9.238], [2.028, 4.778, 4.958], [0.144, 1.669, 0.661], [9.273, 8.848, 1.385], [5.311, 4.825, 1.095], [1.015, 6.613, 1.155]], "Si": [[0.363, 4.82, 5.002], [9.549, 6.499, 7.751], [4.682, 5.284, 2.614], [3.561, 9.612, 0.446], [2.311, 0.548, 2.818], [8.328, 2.56, 5.914], [5.922, 7.55, 4.228], [0.81, 9.202, 4.65], [6.458, 9.642, 0.164], [5.275, 0.234, 2.904], [9.023, 6.909, 4.785], [8.328, 7.658, 0.966], [3.369, 8.422, 6.143], [6.206, 3.213, 3.858], [3.231, 1.592, 6.559], [0.18, 1.816, 4.086], [4.867, 0.42, 7.876], [1.011, 2.735, 1.477], [7.989, 3.923, 8.575], [4.612, 6.445, 6.843], [10.037, 5.692, 2.008], [1.836, 6.925, 9.868], [5.023, 3.667, 7.744], [3.572, 4.583, 0.446], [3.497, 4.101, 5.163]]}}, "run_times": ["a learned potential's quench at 7 K/ps in LAMMPS, 4 melts to a run, 4 runs (396 to 401 atoms): 4,675 to 6,516 s each on 4 vCPUs (AMD EPYC).", "a learned potential's quench of 6 small cells in LAMMPS (80 atoms): 333 s on 4 vCPUs (AMD EPYC).", "r²SCAN relaxation, 6 runs (78 to 83 atoms): 15 to 70 s each on 16 vCPUs (AMD EPYC, Intel Xeon).", "r²SCAN single point, 6 runs (78 to 83 atoms): 7 to 10 s each on 16 vCPUs (AMD EPYC).", "HSE06 single point, 6 runs (78 to 83 atoms): 11 to 20 s each on 16 vCPUs (AMD EPYC)."]}